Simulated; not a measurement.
{"formula": "RaTl3", "space_group": "P6_3/mmc", "property": "electric field gradients and quadrupole couplings", "method": {"name": "r²SCAN", "program": "dft", "known_error": "In our tests on 74 crystals, 83 quadrupole couplings of various elements lay typically 10% from the measured ones, and within 25% four times in five, though small ones can be far off."}, "notes": ["The gradients are for atoms at rest. Vzz is the tensor's principal value of largest size.", "Spin–orbit coupling is left out, which can move the gradients at and beside Tl. In our tests it moved some heavy elements' by next to nothing, and Bi's in Bi₂Se₃ by over half.", "We haven't compared a gradient at Ra and Tl with measurement, so the known error doesn't cover it.", "The remaining notes are on the crystal's structure and ground state.", "Rough estimates, from structures that learned potentials relaxed, put some other structures of this formula higher, and DFT didn't calculate them.", "Nearly all the compounds of Ra from which the hull is built are copies of like elements' compounds, so a missing competing phase is likelier than usual."], "caution": "Some of these results are doubtful; see the notes after them.", "structure": {"cell": {"a": 7.972, "c": 5.188}, "sites": [["Ra", "2c", "1/3", "2/3", 0.25], ["Tl", "6h", 0.8581, 0.7162, 0.25]], "relaxed_in": "r²SCAN", "starting_structure": "a guess, made by putting other elements into another crystal's structure, with its cell estimated from like compounds, by learned potentials and a fit to DFT's volumes"}, "values": {"sites": {"Ra": {"Vzz_1e21_V_per_m2": -0.38, "asymmetry": 0.0, "Vzz_axis": "along c"}, "Tl": {"Vzz_1e21_V_per_m2": 2.18, "asymmetry": 0.48}}}, "ground_state": {"method": "r²SCAN", "program": "dft", "energy_above_hull_meV_per_atom": 12, "magnetic_order": "none"}, "notes_on_the_results": {"notes": ["At Ra, a coarser mesh of k-points changes the gradient by 16%.", "At Tl, a coarser mesh of k-points may change the gradient by up to a quarter, or by 0.04 × 10²¹ V/m² where it is small."]}, "run_times": {"this_property": ["r²SCAN single point with electric field gradients (8 atoms, 1,936 k-points): 25 s on 16 vCPUs (Intel Xeon).", "r²SCAN single point with electric field gradients (8 atoms, 768 k-points): 21 s on 4 vCPUs (Intel Xeon).", "Together these used 8.1 vCPU-minutes."]}}